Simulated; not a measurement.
{"subject": "a clean grain boundary", "material": "NiSi (MnP type)", "boundary": "(212) twin boundary", "method": "Plane-wave PAW DFT in our DFT code, at 0 K, without vibrations or spin–orbit coupling. The cell is a periodic bicrystal of 124 atoms, with two equivalent boundaries about 13 Å apart. r²SCAN relaxed its atoms (to 0.01 eV/Å, from a shaken start in place of the program's test for saddles) and its third vector, with the other two held at r²SCAN's bulk lattice. The boundary's energy is the bicrystal's excess over the perfect crystal, on the same k-points in the plane. The work of separation is the energy to part one boundary into two faces in the same repeat, so it has no plastic work and no larger reconstruction. The faces are as the cut leaves them, and may keep part of the boundary. r²SCAN relaxed the faces on a coarser mesh, and their energy is on the bicrystal's. The values in PBEsol and RPBE are single points on r²SCAN's structures, scaled evenly to each method's own bulk volume. The bicrystal's mesh has 60 k-points, a Gaussian smearing of 0.15 eV is extrapolated to none, and the smooth cutoff's middle is 480 eV in r²SCAN, 450 eV in PBEsol and 450 eV in RPBE. The search for lower electronic states was on for these energies.", "search": "Potentials only proposed the structures. 2,229 trials, many with annealing, varied the grains' slide and the boundary's number of atoms, in repeats of up to 2 coincidence cells, at the crystal's own composition. Most ran on the learned potential NEP89, and the learned potential PET-MAD ranked the best. The first two searches, which were independent, did not end on the same energy. r²SCAN relaxed 5 candidates, and this is the lowest that ended soundly, or the simplest within 0.003 J/m² plus 0.7% of it. The cut is the weakest that the potential found among 113 flat and wavy ones, with the two weakest compared in r²SCAN.", "lab_check": "Our energies of conducting compounds' boundaries have no lab check, as we found no usable measurement.", "our_tests": "These are of samples from all our crystals. Of 62 boundaries searched again, about three times as long and from other seeds, 4 fell by 3 to 5% in energy and no other by over 1%. In 30, grains 1.7 times as thick changed the energy by 1.3% on average (at most 6.5%), and the excess volume by 0.03 Å (10% of its mean). Relaxing 13 again, with no symmetry and the program's own tolerances and test for saddles, left 12 within 0.5%, while one grain of the other transformed. On six, VASP's r²SCAN was within 3% of our DFT code's in the work of separation, and in the energy within 4%, or 0.003 J/m² for a twin of 0.02.", "doubts": ["Its work of separation is an upper bound, as a larger repeat or a further search may find a weaker cut."], "geometry": {"relation": "The upper grain is the lower one turned by 180° about the boundary's normal.", "disorientation_deg": 100, "lower_grain's_directions": {"x": "[10-1]"}, "r²SCAN_lattice_constants_A": [5.111, 3.345, 5.569], "space_group": "Pnma", "in_series": ["twins by 180° about the boundary's normal"]}, "boundary_energy_J_m2": {"r²SCAN": 1.062, "PBEsol": 1.055, "RPBE": 0.921}, "work_of_separation_J_m2": {"r²SCAN": 2.84, "PBEsol": 3.11, "RPBE": 2.25}, "agreement": "The methods agree on the sign of the boundary's energy, and span 13% of r²SCAN's value. The methods agree on the sign of the work of separation, and span 30% of r²SCAN's value.", "r²SCAN_form": {"about": "A bond joins unlike atoms within 2.94 Å, so any between like atoms go uncounted. An atom is disturbed if its nearest shells, of twelve or more atoms, lie, as a root mean square, over a tenth of the shortest bond from their places in either grain. A hole's radius is the distance from its middle to the nearest nucleus. Counts are for one boundary.", "excess_volume_A3_per_A2": 0.22, "repeat_in_coincidence_cells": 1, "repeat's_area_A2": 58.0, "the_boundary's_plane_is": "no mirror or glide plane", "disturbed_atoms_per_nm2": 39.6, "net_bonds_missing_per_nm2": 8.6, "bonds_cut_in_separation_per_nm2": 22.4, "shortest_distances_A": {"bicrystal": {"Ni–Ni": 2.32, "Ni–Si": 2.17, "Si–Si": 2.44}, "bulk": {"Ni–Ni": 2.64, "Ni–Si": 2.26, "Si–Si": 2.65}}, "roomiest_hole's_radius_A": {"bicrystal": 2.21, "bulk": 1.93}}, "r²SCAN_sites": {"about": "The 12 most disturbed of the boundary's unlike sites, and then the bulk's.", "columns": ["element", "height_over_the_boundary_A", "in_each_repeat", "bonds", "shortest_bond_A", "mean_bond_A", "voronoi_volume_A3", "bader_charge_e"], "rows": [["Si", 0.15, 1, 6, 2.22, 2.33, 12.0, 0.47], ["Ni", -0.97, 1, 5, 2.17, 2.33, 11.4, -0.58], ["Ni", 0.22, 1, 4, 2.17, 2.26, 12.0, -0.47], ["Ni", 0.18, 1, 7, 2.3, 2.44, 12.7, -0.39], ["Si", 0.08, 1, 7, 2.25, 2.4, 12.4, 0.42], ["Si", 0.11, 1, 4, 2.27, 2.37, 13.6, 0.33], ["Si", -0.99, 1, 5, 2.27, 2.38, 13.1, 0.5], ["Ni", 1.19, 1, 5, 2.24, 2.37, 11.9, -0.49], ["Si", -1.09, 1, 6, 2.38, 2.48, 14.2, 0.29], ["Ni", 1.46, 1, 5, 2.27, 2.3, 11.5, -0.56], ["Si", 1.39, 1, 5, 2.28, 2.3, 12.3, 0.47], ["Ni", 0.75, 1, 6, 2.25, 2.37, 12.0, -0.41], ["Ni", "bulk", null, 6, 2.26, 2.34, 11.5, -0.53], ["Si", "bulk", null, 6, 2.26, 2.34, 12.3, 0.53]]}, "r²SCAN_other_forms": [{"repeat_in_coincidence_cells": 1, "boundary_energy_J_m2": 1.142, "excess_volume_A3_per_A2": 0.13}, {"repeat_in_coincidence_cells": 2, "boundary_energy_J_m2": 1.164, "excess_volume_A3_per_A2": 0.14}], "r²SCAN_structure": {"about": "The relaxed bicrystal, in Cartesian Å. One boundary lies at z = 12.94, and the other at about 0.", "cell": [[7.559, 0.0, 0.0], [-3.456, 7.676, 0.0], [0.0, 0.0, 25.876]], "atoms": ["Si -0.72 6.57 0.08", "Si 4.93 0.53 0.11", "Si 3.45 6.68 0.15", "Ni 3.64 2.69 0.18", "Ni 5.17 5.07 0.22", "Ni 1.33 5.91 0.75", "Ni -0.27 3.75 1.19", "Si 2.02 3.79 1.39", "Si -0.49 1.50 1.39", "Ni -2.41 7.42 1.46", "Si 5.11 3.55 1.86", "Si 2.58 1.36 1.95", "Ni 3.55 5.37 2.10", "Ni 4.81 1.31 2.28", "Ni -0.26 6.84 2.70", "Si 1.94 6.69 2.94", "Ni 1.00 2.67 3.08", "Si -0.51 4.57 3.26", "Si -2.40 6.36 3.46", "Ni 7.05 0.49 3.51", "Si 2.54 4.24 3.88", "Ni 4.80 4.15 4.05", "Ni 3.21 1.99 4.29", "Si 5.49 1.90 4.48", "Ni 0.97 5.63 4.82", "Si -0.53 7.46 4.90", "Si 1.00 1.57 5.03", "Ni -0.50 3.45 5.22", "Si 2.57 7.16 5.42", "Ni -2.73 7.06 5.65", "Ni 3.21 4.94 6.06", "Si -2.07 4.84 6.19", "Ni 4.45 0.86 6.37", "Si 2.93 2.70 6.47", "Si 0.99 4.51 6.79", "Ni -0.50 6.36 6.91", "Si 6.03 2.37 7.02", "Ni 0.72 2.25 7.21", "Ni 6.66 0.13 7.62", "Si 1.34 0.02 7.87", "Ni 4.46 3.77 7.99", "Si 2.93 5.61 8.24", "Si 1.01 7.45 8.40", "Ni 2.95 1.57 8.43", "Si -1.52 5.31 8.80", "Ni 0.73 5.23 9.00", "Ni -0.89 3.06 9.18", "Si 1.39 2.98 9.37", "Ni 4.44 6.64 9.77", "Si 6.36 0.81 9.80", "Si 4.48 2.61 9.88", "Ni 2.95 4.50 10.19", "Si 1.91 0.54 10.30", "Ni 4.18 0.46 10.66", "Ni -0.88 6.06 11.05", "Ni 0.33 1.96 11.11", "Si 1.44 5.94 11.24", "Si -1.15 3.83 11.36", "Ni 3.01 7.50 11.84", "Si 4.45 5.47 11.85", "Si 1.88 3.38 11.94", "Ni 4.18 3.11 11.97", "Si 4.82 1.10 13.02", "Si -0.83 7.14 13.05", "Si 0.66 1.00 13.09", "Ni 0.47 4.99 13.12", "Ni -1.07 2.61 13.15", "Ni 2.78 1.77 13.69", "Ni 4.37 3.92 14.13", "Si 2.08 3.89 14.32", "Si 4.59 6.18 14.33", "Ni 6.51 0.25 14.40", "Si -1.00 4.12 14.80", "Si 1.52 6.32 14.89", "Ni 0.55 2.30 15.03", "Ni -0.71 6.37 15.22", "Ni 4.36 0.84 15.63", "Si 2.17 0.98 15.88", "Ni 3.10 5.01 16.02", "Si 4.61 3.10 16.20", "Si 6.50 1.31 16.40", "Ni -2.94 7.18 16.45", "Si 1.56 3.44 16.82", "Ni -0.70 3.52 16.99", "Ni 0.89 5.69 17.23", "Si -1.38 5.77 17.42", "Ni 3.14 2.05 17.75", "Si 4.63 0.21 17.84", "Si 3.10 6.10 17.97", "Ni 4.60 4.23 18.16", "Si 1.53 0.51 18.35", "Ni 6.84 0.62 18.59", "Ni 0.89 2.73 19.00", "Si 6.17 2.83 19.13", "Ni -0.34 6.82 19.30", "Si 1.17 4.98 19.41", "Si 3.11 3.17 19.73", "Ni 4.60 1.31 19.84", "Si -1.93 5.30 19.96", "Ni 3.38 5.43 20.14", "Ni -2.56 7.54 20.56", "Si 2.76 7.66 20.81", "Ni -0.36 3.90 20.93", "Si 1.17 2.06 21.17", "Si 3.09 0.23 21.34", "Ni 1.15 6.10 21.37", "Si 5.63 2.36 21.74", "Ni 3.37 2.44 21.94", "Ni 5.00 4.62 22.12", "Si 2.71 4.70 22.31", "Ni -0.34 1.04 22.71", "Si -2.26 6.87 22.74", "Si -0.37 5.07 22.82", "Ni 1.16 3.18 23.12", "Si 2.19 7.13 23.24", "Ni -0.08 7.22 23.59", "Ni 4.98 1.62 23.99", "Ni 3.77 5.72 24.05", "Si 2.66 1.73 24.18", "Si 5.25 3.85 24.30", "Ni 1.10 0.17 24.78", "Si -0.35 2.20 24.79", "Si 2.22 4.29 24.88", "Ni -0.08 4.57 24.90"]}, "run_times": ["search for the boundary's low forms, on the learned potential NEP89 (in LAMMPS) and the learned potential PET-MAD, 4 runs: 1,503 to 1,845 s each on 16 vCPUs (AMD EPYC).", "r²SCAN relaxation of the bulk, in our DFT code (8 atoms): 140 s on 16 vCPUs (AMD EPYC).", "r²SCAN relaxation of one form of the boundary, with single points of it and of the perfect crystal, in our DFT code, 4 runs (124 to 128 atoms): 369 to 685 s each on 16 vCPUs (AMD EPYC, Intel Xeon).", "r²SCAN relaxation of one form of the boundary, with single points of it and of the perfect crystal, in our DFT code (252 atoms): 654 s on 32 vCPUs (AMD EPYC).", "r²SCAN single points of the bicrystal and the perfect crystal, in our DFT code, 3 runs (124 to 252 atoms): 714 to 2,360 s each on 32 vCPUs (AMD EPYC, Intel Xeon).", "search for the weakest cut, on the learned potential PET-MAD (124 atoms): 93 s on 16 vCPUs (Intel Xeon).", "r²SCAN relaxation and single point of the cleaved cell, in our DFT code, 2 runs (124 atoms): 825 to 952 s each on 32 vCPUs (Intel Xeon).", "PBEsol relaxation of the bulk, in our DFT code (8 atoms): 64 s on 16 vCPUs (AMD EPYC).", "PBEsol single points of the bicrystal and the perfect crystal, in our DFT code (124 atoms): 1,022 s on 16 vCPUs (Intel Xeon).", "PBEsol single point of the cleaved cell, in our DFT code (124 atoms): 507 s on 32 vCPUs (Intel Xeon).", "RPBE relaxation of the bulk, in our DFT code (8 atoms): 64 s on 16 vCPUs (AMD EPYC).", "RPBE single points of the bicrystal and the perfect crystal, in our DFT code (124 atoms): 335 s on 16 vCPUs (AMD EPYC).", "RPBE single point of the cleaved cell, in our DFT code (124 atoms): 346 s on 32 vCPUs (Intel Xeon)."]}